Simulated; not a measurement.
{"property": "binding of a point defect to a dislocation", "host": "Mo", "host_structure": "bcc", "dislocation": "1/2⟨111⟩ screw dislocation", "burgers_vector": "1/2⟨111⟩, 2.71 Å long", "line": "⟨111⟩", "defect": "Bi in place of Mo", "series": ["Substitutes for Mo, and its vacancy, at the 1/2⟨111⟩ screw dislocation in Mo, by defect", "Bi in place of Mo at the dislocations of Mo, by dislocation", "Substitutional Bi at the 1/2⟨111⟩ screw dislocation in bcc elements, by host"], "definition": "The defect's energy in the perfect crystal less that at its best place found at the core, each over the same cell without it, so that a positive value means attraction. The defect is defined by the atoms added and removed, and may take any shape.", "cell": "A periodic cell of 693 atoms, 8.1 Å long along the line, has two straight dislocations of opposite sign. Each lies 24 Å from the nearest other, and the cell was strained to cancel its mean normal stresses across the line, which leaves shear stresses of up to 0.2 GPa. One dislocation takes the defect.", "method": "Plane-wave PAW DFT in our DFT code, at 0 K, with no vibrations or spin–orbit coupling. Every run has a cutoff of 330 eV (the middle of its fade, and below the program's default for many elements) and Gaussian smearing of 0.25 eV. PBEsol relaxed the structures, at its own lattice. The values in r²SCAN and RPBE are single points on those, scaled to each one's own volume. Each supercell's energy follows our DFT code's search for lower electronic states, magnetic ones included. The reference is a perfect supercell of 216 atoms with the same length along the line. Forces are under 0.02 eV/Å, with the atoms over 11 Å across the line from the defect held, on a 1×1×2 k-mesh that is shifted by a quarter step. Half-shifted meshes of 2×2×6 and 3×3×8 in the two cells, run from the same moments with no new search, change PBEsol's binding by +0.13 eV, which is added to each method's value. They also decide between places within 0.08 eV.", "search": "At the core the learned potential PET-MAD made 23 relaxations, from unlike sites and from random leaps. DFT relaxed 4 structures: the lowest of those and some sites picked for their strain or bonding. The perfect crystal was searched likewise, with 1 in DFT.", "known_errors": "This kind of calculation narrowly missed its check against measurements. r²SCAN gave 9 of 13 bindings within a factor of 1.5 (median error 18%), while H in Al, N in Fe, O in Ta and Ag in Al were 36 to 70% too weak. Differences between like cases had 13 of 16 signs right, but a median error of 53%, where 50% was allowed. That covers only the hosts Al, Fe, Ni, Cu, Ag, Ta and W. In a test with embedded-atom potentials, this cell bound a vacancy 0% more strongly in W and 6% more strongly in Fe than a cell over twice as wide. In 5 DFT repeats, a line at least half as long again changed the binding by 0.015 eV (3%) on average. In 11 random cases, a search twice as wide and from another seed changed none by over 0.03 eV (3%). On nine bindings in Al, Cu, Mo and W, eight of them in smaller cells, r²SCAN in VASP differed by 0.012 eV (2%) on average, and by at most 0.035 eV (9%). On 27 in Al, Nb and Ta it differed by 0.029 eV (4%) on average, and most for Fe, whose moments differed too: by 0.12 eV (14%) in Ta, and by 0.23 eV in Nb, where our DFT code found no binding. In 58 tests of r²SCAN, PBEsol and RPBE on small cells, these settings gave forces within 0.5% of those at 600 eV with the default cores.", "binding_energy_eV": {"PBEsol": 0.85, "r²SCAN": 0.87, "RPBE": 0.84}, "agreement": "All find attraction. They span 0.03 eV, or 4% of their mean size.", "by_place": {"about": "PBEsol's binding at each unlike place that it relaxed, on the relaxations' mesh, plus the finer meshes' change of the best place's binding. So the other rows can be 0.1 eV off.", "columns": ["x from the core's middle (Å)", "y", "the clean site's volume (% over the crystal's)", "nearest atoms", "binding (eV)"], "rows": [[0.0, 1.6, 3.3, "12 Mo at 2.74–3.24 Å", 0.85], [0.0, -2.9, 1.6, "12 Mo at 2.75–3.24 Å", 0.51], [0.0, 10.4, -0.2, "14 Mo at 2.76–3.25 Å", 0.12], [-12.9, -11.8, 0.1, "14 Mo at 2.79–3.16 Å", 0.08, "between the dislocations"]]}, "structures_in_PBEsol": {"about": "Of the main states. Atoms are given in Å from the guest, with z along the line, and at the core y normal to {110}. The crystal's nearest neighbours are 2.71 Å apart. A Löwdin charge depends on its basis, and suits only a comparison of the two places.", "clean_core": {"atoms_unlike_the_crystal's_by_common_neighbour_analysis_in_2.71_ang_of_line": {"other": 3}}, "at_the_core": {"ang_from_the_core's_middle": 1.6, "clean_site's_Voronoi_volume_percent_over_the_crystal's": 3.3, "nearest_atoms": "12 Mo at 2.74–3.24 Å", "ang_off_its_site": 0.01, "host_atoms_that_moved_over_0.3_bonds": 0, "Lowdin_charge_e": -0.04, "moment_added_to_the_cell_muB": 0.0, "atoms": ["Bi 0.00 0.00 0.00", "Mo -2.71 0.00 -0.39", "Mo 2.72 0.00 0.37", "Mo 1.35 -2.29 0.91", "Mo -1.35 -2.29 -0.91", "Mo 0.08 0.02 -2.82", "Mo -0.08 0.02 2.82", "Mo -1.35 2.25 1.11", "Mo 1.35 2.25 -1.12", "Mo 1.28 2.23 1.64", "Mo -1.28 2.24 -1.65", "Mo -1.34 -2.29 1.85", "Mo 1.34 -2.30 -1.86", "Mo -2.66 -0.03 2.34", "Mo 2.66 -0.03 -2.35", "Mo 2.61 -0.02 3.10", "Mo -2.60 -0.02 -3.11"]}, "in_the_perfect_crystal": {"nearest_atoms": "14 Mo at 2.79–3.15 Å", "ang_off_its_site": 0.0, "host_atoms_that_moved_over_0.3_bonds": 0, "Lowdin_charge_e": -0.02, "moment_added_to_the_cell_muB": 0.0, "atoms": ["Bi 0.00 0.00 0.00", "Mo 0.00 0.00 -2.79", "Mo 0.00 0.00 2.79", "Mo 2.64 0.00 0.94", "Mo -2.64 0.00 -0.93", "Mo -1.32 -2.29 0.94", "Mo 1.32 2.29 -0.94", "Mo 1.32 -2.29 -0.94", "Mo -1.33 2.29 0.94", "Mo -1.28 2.23 -1.82", "Mo 1.28 -2.23 1.82", "Mo -1.29 -2.23 -1.82", "Mo 2.57 0.00 -1.82", "Mo 1.29 2.23 1.82", "Mo -2.57 0.00 1.82"]}}, "run_times": ["PBEsol relaxation of the host alone in the dipole's cell, with a search for lower electronic states, in our DFT code (693 atoms): 229 s on one H100.", "a search of a defect's sites and shapes, with the learned potential PET-MAD, 2 runs (216 to 693 atoms): 78 to 94 s each on 16 vCPUs (AMD EPYC).", "PBEsol relaxation of the defect in the dipole's cell, with a search for lower electronic states, in our DFT code, 2 runs (693 atoms): 218 to 223 s each on one H200.", "PBEsol relaxation of the defect in the dipole's cell, with a search for lower electronic states, in our DFT code, 2 runs (693 atoms): 209 to 214 s each on one H100.", "PBEsol single point of the host alone in the dipole's cell, on a finer mesh, in our DFT code (693 atoms): 78 s on one H200.", "PBEsol single point of the defect in the dipole's cell, on a finer mesh, in our DFT code (693 atoms): 84 s on one H200.", "r²SCAN single point of the defect in the dipole's cell, with a search for lower electronic states, in our DFT code (693 atoms): 340 s on one H100.", "r²SCAN single point of the host alone in the dipole's cell, with a search for lower electronic states, in our DFT code (693 atoms): 332 s on one H200.", "RPBE single point of the defect in the dipole's cell, with a search for lower electronic states, in our DFT code (693 atoms): 180 s on one H200.", "RPBE single point of the host alone in the dipole's cell, with a search for lower electronic states, in our DFT code (693 atoms): 180 s on one H200.", "PBEsol relaxation of the host alone in the perfect supercell, with a search for lower electronic states, in our DFT code (216 atoms): 694 s on 16 vCPUs (AMD EPYC).", "PBEsol relaxation of the defect in the perfect supercell, with a search for lower electronic states, in our DFT code (216 atoms): 1,124 s on 16 vCPUs (AMD EPYC).", "PBEsol single point of the host alone in the perfect supercell, on a finer mesh, in our DFT code (216 atoms): 24 s on one H100.", "PBEsol single point of the defect in the perfect supercell, on a finer mesh, in our DFT code (216 atoms): 28 s on one H200.", "r²SCAN single point of the defect in the perfect supercell, with a search for lower electronic states, in our DFT code (216 atoms): 2,057 s on 16 vCPUs (AMD EPYC).", "r²SCAN single point of the host alone in the perfect supercell, with a search for lower electronic states, in our DFT code (216 atoms): 1,395 s on 16 vCPUs (AMD EPYC).", "RPBE single point of the defect in the perfect supercell, with a search for lower electronic states, in our DFT code (216 atoms): 1,370 s on 16 vCPUs (AMD EPYC).", "RPBE single point of the host alone in the perfect supercell, with a search for lower electronic states, in our DFT code (216 atoms): 748 s on 16 vCPUs (AMD EPYC)."]}